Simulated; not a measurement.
{"material": "I-42d MgSiAs₂(001) on I4/mmm Ba₂SnO₄(001)", "family": "junctions of semiconductors and insulators", "design": {"substrate": "Ba2SnO4", "film": "MgSiAs2", "fit": 1}, "method": "One abrupt interface between two stoichiometric slabs in vacuum, at 0 K, with the film strained to the substrate. Indices are on the axes of each space group's standard setting. Each crystal was relaxed beforehand in r²SCAN+rVV10 in VASP. The learned potential PET-MAD ranked its faces and endings, and with D3 chose the arrangement, and but for magnetic metals and some other magnets set the film's thinning and inner displacements and each slab's far face, which DFT holds as they are. r²SCAN+rVV10 in our DFT code (PAW, 480 eV, dipole correction) relaxed up to 6 Å on each side of the interface, and the same atoms of each slab alone, for up to three pairs of endings. The values are those of the pair with the highest work of separation less the cost of its two cuts, which is the potential's less what the bare slabs gain in DFT. Band edges are those of the unstrained bulk crystals in HSE06, plus any spin–orbit shift from r²SCAN in VASP, lined up by the atoms' potentials in each slab's middle, and followed to the interface along any field there.", "check_against_measurements": {"summary": "The valence offsets were compared with published measurements on 103 pairs, whatever face was measured, and the conduction offsets on 40, many of them derived from measured gaps. They were 0.91 and 0.93 eV off (root mean square). Half of the valence offsets were within 0.38 eV, but 19 missed by over 1 eV, and the worst by 3.9 eV. Sorted afterwards, those with a face that is said to be made neutral by a partly filled plane, or with a warning of a field, did no better than predicting no change, and those with a gap of over 6 eV were about 1.2 eV off. The work and the dipole are unchecked. About a fifth of the library was added after this comparison: most of its magnets, ordered alloys and semimetals, every crystal of over 24 atoms, and those with Pr, Nd or a noble gas.", "properties": {"valence offset": {"bar": "missed, with a mean error in a change of 0.92 eV, against a bar of 0.35 and 1.76 for predicting no change", "least_change_taken_as_resolved": "0.95 eV"}, "conduction offset": {"bar": "missed, with a mean error in a change of 0.70 eV, against a bar of 0.35 and 1.42 for predicting no change", "least_change_taken_as_resolved": "0.95 eV"}}}, "known_limit": "Our DFT code often warns that a k-mesh, which is shifted off Γ, lacks the crystal's symmetry. For 107 bulk crystals with that warning, the HSE06 gaps were within 0.1 eV of VASP's. Its effect on the slabs is untested.", "warnings": ["Nothing tests how far the two crystals would react in time, or whether this interface could be grown. Other faces, endings or oxygen contents can give very different values."], "caution": "Some of these results are doubtful; see the notes after them.", "substrate": {"formula": "Ba2SnO4", "space_group": "I4/mmm", "lattice_lengths_A": [4.144, 4.144, 13.277], "face": "(001)", "cells_in_the_ending": 1, "outer_planes_before_relaxing": "BaO, SnO₂ at 2.1 Å", "on_the_relaxed_bare_face": "each element's outermost atom lies at a depth of 0.0 Å for O, 0.1 Å for Ba and 2.0 Å for Sn", "hse06_gap_eV": 4.42, "r2scan_rvv10_gap_without_spin_orbit_coupling_eV": 3.47, "spin_orbit_coupling_included": true, "bare_ionisation_energy_eV": 4.86, "bare_electron_affinity_eV": 0.44}, "film": {"formula": "MgSiAs2", "space_group": "I-42d", "lattice_lengths_A": [5.901, 5.901, 10.67], "face": "(001)", "cells_in_the_ending": 1, "outer_planes_before_relaxing": "As, MgSi at 1.3 Å, As₂ at 2.7 Å (the cut goes through a plane of As₂, and leaves it partly filled, with As)", "on_the_relaxed_bare_face": "each element's outermost atom lies at a depth of 0.0 Å for As, 1.2 Å for Mg and 1.6 Å for Si", "note": "The lattice lengths are the unstrained crystal's, and the bare levels the strained film's.", "hse06_gap_eV": 1.76, "r2scan_rvv10_gap_without_spin_orbit_coupling_eV": 1.47, "spin_orbit_coupling_included": true, "bare_ionisation_energy_eV": 5.77, "bare_electron_affinity_eV": 4.02}, "fit": "1 cell of MgSiAs₂(001) on 2 of Ba₂SnO₄(001), with [100] along [1-10], in 34.3 Å² and 78 atoms; the film is strained by −0.7% and −0.7% in the plane and +1.0% along its normal", "values": {"valence_offset_eV": 3.11, "conduction_offset_eV": 0.44, "work_of_separation_J_per_m2": 0.88, "shortest_distance_across_A": 1.98, "interface_dipole_eV": 4.02, "alignment": "staggered (type II), with the lower conduction edge in Ba₂SnO₄ and the higher valence edge in MgSiAs₂"}, "standard_errors": {}, "definitions": {"valence_offset_eV": "The film's valence edge less the substrate's.", "conduction_offset_eV": "The film's conduction edge less the substrate's.", "work_of_separation_J_per_m2": "The energy to part the interface into two relaxed slabs, with the film still strained.", "shortest_distance_across_A": "The shortest distance between an atom of the substrate and one of the film.", "interface_dipole_eV": "How far joining raises the film's levels against the substrate's, from where a common vacuum level puts them."}, "search": ["the learned potential PET-MAD, with D3's dispersion, relaxed 32 placings, and has a work of separation of 1.14 J/m² for this one", "Ba₂SnO₄ ends, before relaxing and in one cell of its face, in BaO, SnO₂ at 2.1 Å", "MgSiAs₂ ends, before relaxing and in one cell of its face, in As, MgSi at 1.3 Å, As₂ at 2.7 Å (the cut goes through a plane of As₂, and leaves it partly filled, with As)"], "other_endings": [], "bonding": "shortest distance across 1.98 Å (As–O, the film's atom first); contacts within 1.17 times their covalent radii and 0.7 Å of both atoms' shortest: As–O 2.9 per nm² at 1.98 Å, Mg–O 2.9 per nm² at 2.08 Å, Si–Ba 5.8 per nm² at 3.56–3.58 Å", "structure": {"cell_A": [[4.144, 4.144, 0.0], [-4.144, 4.144, 0.0], [0.0, 0.0, 56.0]], "symbols": "O Ba Sn O O Ba O O Ba Sn O O Ba O O Ba Sn O O Ba O O Ba Sn O O Ba O O Ba Sn O O Ba O O Ba Sn O O Ba O As Mg Si As As Mg Si As As Mg Si As As Mg Si As As Mg Si As As Mg Si As As Mg Si As As Mg Si As As Mg Si As", "substrate_atoms": 42, "positions_from_the_learned_potential_A": [[4.14, 4.15, 6.52], [-2.07, 6.22, 6.62], [4.14, 4.14, 8.56], [-2.07, 4.14, 8.57], [-0.0, 2.07, 8.57], [2.07, 2.07, 10.51], [-0.0, 0.0, 10.63], [2.07, 2.07, 13.13], [0.0, 0.0, 13.25], [2.07, 2.07, 15.2], [0.0, 2.07, 15.2], [-2.07, 4.14, 15.2], [4.14, 4.14, 17.15], [2.07, 2.07, 17.27], [-0.04, 8.21, 19.78], [-2.06, 6.22, 19.87], [0.02, 8.27, 21.8], [-2.07, 4.14, 21.83], [-0.01, 2.07, 21.78], [2.03, 2.06, 23.85], [0.09, 0.27, 23.84], [-0.0, 4.15, 6.52], [-2.07, 2.07, 6.62], [-0.0, 4.14, 8.56], [2.07, 4.14, 8.57], [-0.0, 6.22, 8.57], [2.07, 6.22, 10.51], [-0.0, 4.15, 10.63], [-2.07, 2.07, 13.13], [0.0, 4.14, 13.25], [-2.07, 2.07, 15.2], [0.0, 6.22, 15.2], [2.07, 4.14, 15.2], [-0.0, 4.14, 17.15], [-2.07, 2.07, 17.27], [0.05, 4.22, 19.82], [2.06, 6.2, 19.87], [-0.01, 4.14, 21.87], [2.07, 4.1, 21.96], [0.02, 6.21, 22.02], [-1.97, 1.98, 23.82], [-0.12, 4.04, 24.04], [-1.73, 1.93, 49.48], [-0.91, 3.9, 48.07], [3.07, 4.89, 47.76], [1.22, 4.13, 46.59], [-3.14, 4.52, 46.7], [1.04, 6.42, 45.32], [1.11, 2.22, 45.21], [-1.12, 6.24, 43.88], [-0.87, 2.38, 43.94], [3.17, 4.3, 42.57], [-0.98, 4.3, 42.57], [-2.9, 4.16, 41.22], [0.95, 4.45, 41.22], [1.1, 2.23, 39.87], [1.09, 6.38, 39.88], [-1.12, 2.08, 38.53], [-0.83, 6.52, 38.52], [-0.98, 4.3, 37.18], [3.17, 4.3, 37.18], [1.24, 4.16, 35.83], [-3.19, 4.45, 35.83], [1.1, 6.37, 34.48], [1.09, 2.23, 34.49], [-1.12, 6.23, 33.14], [-0.83, 2.38, 33.14], [3.17, 4.3, 31.79], [-0.98, 4.3, 31.79], [-2.93, 4.16, 30.49], [0.97, 4.44, 30.43], [1.01, 2.2, 29.08], [1.12, 6.41, 29.12], [-1.17, 2.13, 27.66], [-0.85, 6.25, 27.83], [-0.11, 4.26, 26.03], [2.48, 4.14, 26.8], [0.22, 7.72, 25.61]], "relaxed_positions_A": [[4.14, 4.15, 6.52], [-2.07, 6.22, 6.62], [4.14, 4.14, 8.56], [-2.07, 4.14, 8.57], [-0.0, 2.07, 8.57], [2.07, 2.07, 10.51], [-0.0, 0.0, 10.63], [2.07, 2.07, 13.13], [0.0, 0.0, 13.25], [2.07, 2.07, 15.2], [0.0, 2.07, 15.2], [-2.07, 4.14, 15.2], [4.14, 4.14, 17.15], [2.07, 2.07, 17.27], [-0.03, 8.22, 19.75], [-2.06, 6.23, 19.91], [0.02, 8.29, 21.78], [-2.06, 4.14, 21.78], [-0.0, 2.09, 21.71], [2.04, 2.07, 23.89], [0.09, 0.33, 23.78], [-0.0, 4.15, 6.52], [-2.07, 2.07, 6.62], [-0.0, 4.14, 8.56], [2.07, 4.14, 8.57], [-0.0, 6.22, 8.57], [2.07, 6.22, 10.51], [-0.0, 4.15, 10.63], [-2.07, 2.07, 13.13], [0.0, 4.14, 13.25], [-2.07, 2.07, 15.2], [0.0, 6.22, 15.2], [2.07, 4.14, 15.2], [0.0, 4.14, 17.15], [-2.07, 2.07, 17.27], [0.04, 4.24, 19.79], [2.06, 6.21, 19.9], [-0.01, 4.15, 21.87], [2.07, 4.13, 21.9], [0.01, 6.22, 21.98], [-1.97, 1.98, 23.84], [-0.11, 4.04, 24.0], [-1.74, 1.88, 49.51], [-0.91, 3.85, 48.1], [3.07, 4.85, 47.79], [1.22, 4.09, 46.62], [-3.14, 4.48, 46.73], [1.04, 6.38, 45.35], [1.11, 2.18, 45.24], [-1.12, 6.2, 43.91], [-0.87, 2.33, 43.97], [3.17, 4.26, 42.6], [-0.98, 4.26, 42.6], [-2.9, 4.11, 41.25], [0.95, 4.41, 41.25], [1.1, 2.19, 39.9], [1.09, 6.33, 39.91], [-1.13, 2.04, 38.56], [-0.83, 6.48, 38.56], [-0.98, 4.26, 37.21], [3.17, 4.26, 37.21], [1.24, 4.11, 35.86], [-3.2, 4.41, 35.86], [1.1, 6.33, 34.51], [1.09, 2.19, 34.52], [-1.13, 6.19, 33.17], [-0.83, 2.33, 33.17], [3.17, 4.26, 31.82], [-0.98, 4.26, 31.82], [-2.93, 4.1, 30.53], [0.97, 4.4, 30.45], [1.01, 2.12, 29.15], [1.11, 6.37, 29.13], [-1.15, 2.08, 27.69], [-0.88, 6.22, 27.86], [-0.14, 4.24, 26.07], [2.51, 4.11, 26.77], [0.26, 7.74, 25.55]], "largest_force_eV_per_A": 0.067}, "notes_on_the_results": {"warnings": ["MgSiAs₂'s bare levels, and so the dipole, are those of its partly filled plane, and may be far from a real surface's. So may the line-up, where the crystals hardly bond.", "The crystals have begun to react or mix, and the values include that. These atoms have lost at least half of their shortest bonds to their own crystal, and are bonded to the other: 1 As of MgSiAs₂ (from Mg to O)."]}, "run_times": ["structure search with the learned potential PET-MAD and D3 (78 atoms): 184 s on 16 vCPUs (AMD EPYC).", "r²SCAN+rVV10 potentials and edges of a bulk crystal in our DFT code, 2 runs (7 to 8 atoms): 5 to 14 s each on 16 vCPUs (AMD EPYC, Intel Xeon).", "HSE06 band edges of a bulk crystal in our DFT code, 2 runs (7 to 8 atoms): 8 to 16 s each on 16 vCPUs (AMD EPYC, Intel Xeon).", "r²SCAN+rVV10 relaxation of a slab in our DFT code (78 atoms): 594 s on 16 vCPUs (AMD EPYC).", "r²SCAN+rVV10 single point of a slab in our DFT code, 3 runs (36 to 78 atoms): 14 to 130 s each on 16 vCPUs (AMD EPYC).", "r²SCAN+rVV10 relaxation of a slab in our DFT code, 2 runs (36 to 42 atoms): 36 to 57 s each on 16 vCPUs (AMD EPYC)."]}